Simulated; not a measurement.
{"series": "Adsorption of AlMe2Cl on the H-ended close-packed faces of group IV, beyond DFT", "what_changes": "the crystal", "about": "These values are gathered from the members' own records, and the series may have further members that aren't given here. A pair of members is compared in the methods that have both. The methods disagree on it if two put it in opposite orders, each by more than any stated margin, and it's otherwise too close to tell if one is within that margin. Signs are counted likewise. A percentage is null where the mean size is within the margin. Agreement between methods doesn't show that they're right.", "quantities": [{"quantity": "adsorption energy, in eV", "methods_and_checks": ["Plane-wave PAW DFT, with one adsorbate in a periodic slab's cell. A learned potential proposed the poses, r²SCAN+rVV10 relaxed the best, and the other functionals took its lowest structure, which they relaxed again on metals and left as it was elsewhere, so another form may be lower in them. Each value is for the lowest structure found in which the adsorbate stays whole, counted from the clean slab and the free adsorbate, and is negative for binding. A member that reacted in every start, or in effect in its lowest structure, is missing. Reactions weren't searched for and no barrier was calculated, so a member with no remark on a lower product may be only metastable too. Members can also differ in their cell, as each one's coverage shows, and unlike surfaces in their slab's thickness and in how fully they're ended. The methods beyond DFT are single points on r²SCAN+rVV10's structures. The RPA takes the whole slab and PBEsol's orbitals, and rSE adds renormalised single excitations. A CCSD(T)-corrected value is RPA+rSE's on the slab, or failing that r²SCAN+rVV10's, plus CCSD(T)'s difference from it on a capped cluster."], "members": [{"member": "diamond(111), with one H on each top C atom", "note": "1.1 per nm²; no bond to the surface; counted from the monomer, though its vapour can be largely dimers; in r²SCAN+rVV10 its class is unchecked against measurements; in CCSD(T) its class is unchecked against measurements; a value beyond DFT has a doubt", "CCSD(T)-corrected": -0.37, "RPA+rSE": -0.4, "RPA": -0.27, "r²SCAN+rVV10": -0.46, "rev-vdW-DF2": -0.4, "RPBE-D3": -0.43, "HSE06-D3": -0.51, "ωB97M-V": -0.53}, {"member": "4H-SiC(000-1), with one H on each top C atom", "note": "1.0 per nm²; no bond to the surface; counted from the monomer, though its vapour can be largely dimers; in r²SCAN+rVV10 its class is unchecked against measurements; in CCSD(T) its class is unchecked against measurements; a value beyond DFT has a doubt", "CCSD(T)-corrected": -0.38, "RPA+rSE": -0.41, "RPA": -0.3, "r²SCAN+rVV10": -0.44, "rev-vdW-DF2": -0.42, "RPBE-D3": -0.51, "HSE06-D3": -0.6, "ωB97M-V": -0.53}, {"member": "4H-SiC(0001), with one H on each top Si atom", "note": "1.0 per nm²; no bond to the surface; counted from the monomer, though its vapour can be largely dimers; in r²SCAN+rVV10 its class is unchecked against measurements; in CCSD(T) its class is unchecked against measurements; a value beyond DFT has a doubt", "CCSD(T)-corrected": -0.33, "RPA+rSE": -0.35, "RPA": -0.25, "r²SCAN+rVV10": -0.38, "rev-vdW-DF2": -0.37, "RPBE-D3": -0.4, "HSE06-D3": -0.55, "ωB97M-V": -0.46}, {"member": "Si(111), with one H on each top Si atom", "note": "0.9 per nm²; Al partly bonded to the surface's H at 2.01 Å; counted from the monomer, though its vapour can be largely dimers; in r²SCAN+rVV10 its class is unchecked against measurements; in CCSD(T) its class is unchecked against measurements", "CCSD(T)-corrected": -0.42, "RPA+rSE": -0.45, "RPA": -0.33, "r²SCAN+rVV10": -0.44, "rev-vdW-DF2": -0.46, "RPBE-D3": -0.45, "HSE06-D3": -0.61, "ωB97M-V": -0.48}], "agreement": {"margin": 0.05, "all methods": {"on_each_member's_sign": {"agree": 4, "disagree": 0}, "on_each_pair's_order": {"agree": 0, "disagree": 0, "too_close_to_tell": 6}}, "RPA+rSE against CCSD(T)-corrected": {"on_each_member's_sign": {"agree": 4, "disagree": 0}, "on_each_pair's_order": {"agree": 1, "disagree": 0, "too_close_to_tell": 5}, "mean_difference": -0.0275, "mean_absolute_difference_as_percent_of_the_mean_size": 7.3, "mean_absolute_difference_in_changes_between_members_as_percent_of_their_mean_size": null}, "RPA against CCSD(T)-corrected": {"on_each_member's_sign": {"agree": 4, "disagree": 0}, "on_each_pair's_order": {"agree": 1, "disagree": 0, "too_close_to_tell": 5}, "mean_difference": 0.0875, "mean_absolute_difference_as_percent_of_the_mean_size": 23.3, "mean_absolute_difference_in_changes_between_members_as_percent_of_their_mean_size": null}, "r²SCAN+rVV10 against CCSD(T)-corrected": {"on_each_member's_sign": {"agree": 4, "disagree": 0}, "on_each_pair's_order": {"agree": 1, "disagree": 0, "too_close_to_tell": 5}, "mean_difference": -0.055, "mean_absolute_difference_as_percent_of_the_mean_size": 14.7, "mean_absolute_difference_in_changes_between_members_as_percent_of_their_mean_size": null}, "rev-vdW-DF2 against CCSD(T)-corrected": {"on_each_member's_sign": {"agree": 4, "disagree": 0}, "on_each_pair's_order": {"agree": 1, "disagree": 0, "too_close_to_tell": 5}, "mean_difference": -0.0375, "mean_absolute_difference_as_percent_of_the_mean_size": 10.0, "mean_absolute_difference_in_changes_between_members_as_percent_of_their_mean_size": null}, "RPBE-D3 against CCSD(T)-corrected": {"on_each_member's_sign": {"agree": 4, "disagree": 0}, "on_each_pair's_order": {"agree": 0, "disagree": 0, "too_close_to_tell": 6}, "mean_difference": -0.0725, "mean_absolute_difference_as_percent_of_the_mean_size": 19.3, "mean_absolute_difference_in_changes_between_members_as_percent_of_their_mean_size": null}, "HSE06-D3 against CCSD(T)-corrected": {"on_each_member's_sign": {"agree": 4, "disagree": 0}, "on_each_pair's_order": {"agree": 1, "disagree": 0, "too_close_to_tell": 5}, "mean_difference": -0.193, "mean_absolute_difference_as_percent_of_the_mean_size": 51.3, "mean_absolute_difference_in_changes_between_members_as_percent_of_their_mean_size": null}, "ωB97M-V against CCSD(T)-corrected": {"on_each_member's_sign": {"agree": 4, "disagree": 0}, "on_each_pair's_order": {"agree": 0, "disagree": 0, "too_close_to_tell": 6}, "mean_difference": -0.125, "mean_absolute_difference_as_percent_of_the_mean_size": 33.3, "mean_absolute_difference_in_changes_between_members_as_percent_of_their_mean_size": null}}}]}